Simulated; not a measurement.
{"material": "Pmmn Cu₃Sn(001) on Immm Sr₂PdO₃(001)", "family": "metals on semiconductors and insulators", "design": {"substrate": "Sr2PdO3", "film": "Cu3Sn", "fit": 1}, "method": "One abrupt interface between two stoichiometric slabs in vacuum, at 0 K, with the film strained to the substrate. Indices are on the axes of each space group's standard setting. Each crystal was relaxed beforehand in r²SCAN+rVV10 in VASP. The learned potential PET-MAD ranked its faces and endings, and with D3 chose the arrangement, and but for magnetic metals and some other magnets set the film's thinning and inner displacements and each slab's far face, which DFT holds as they are. r²SCAN+rVV10 in our DFT code (PAW, 480 eV, dipole correction) relaxed up to 6 Å on each side of the interface, and the same atoms of each slab alone, for up to three pairs of endings. The values are those of the pair with the highest work of separation less the cost of its two cuts, which is the potential's less what the bare slabs gain in DFT. Band edges are those of the unstrained bulk crystals in HSE06, plus any spin–orbit shift from r²SCAN in VASP, lined up by the atoms' potentials in each slab's middle, and followed to the interface along any field there.", "check_against_measurements": {"summary": "The barriers were compared with published measurements on 249 pairs, whatever face was measured and with a pair's two barriers related by its measured gap, and were 0.45 eV off for electrons and 0.53 for holes (root mean square), with the largest misses on wide gaps. Their differences between two substrates under one metal beat predicting none, though for electrons only narrowly without the gaps of over 5 eV, but those between two metals on one substrate didn't: they were 0.44 eV off against 0.38, though 70% of those measured at 0.2 eV or more had the right sign. The works were compared with those of 62 pairs, mostly from liquid drops on ceramics or glass and then raised by 28% (the median by which the solid metals' calculated surface energies exceed their liquids' measured surface tensions), and were 0.76 J/m² too high on average, most of all on nitrides, SiC and diamond, and their differences were worse than predicting none (1.04 against 0.54 J/m²). The dipole is unchecked. Where two metals' barriers were calculated to differ by 0.65 eV or more, the measured difference was typically a third of that, so a ranking of metals is the calculation's, and may not hold in real contacts. The 25 electron barriers that were calculated at 0.6 eV or less, with 1.5 eV or more for holes, were 0.5 eV too low on average. About a fifth of the library was added after this comparison: most of its magnets, ordered alloys and semimetals, every crystal of over 24 atoms, and those with Pr, Nd or a noble gas. Eleven electron barriers with those metals, seven of them Cr's, were then 0.77 eV off, or 0.43 without Cr on BN, which was 2.2 eV too low. Three more were stopped unfinished.", "properties": {"electron barrier": {"bar": "missed, with an error in a change of substrate of 0.63 eV, against a bar of 0.40 and 1.31 for predicting no change", "least_change_taken_as_resolved": "0.65 eV"}, "hole barrier": {"bar": "missed, with an error in a change of substrate of 0.80 eV, against a bar of 0.40 and 1.71 for predicting no change", "least_change_taken_as_resolved": "0.8 eV"}}, "failed": {"a barrier's change between two metals on one substrate": "an error of 0.44 eV, against a bar of 0.40 and 0.38 for predicting no change", "work of separation": "an error in a change of 1.04 J/m², against a bar of 0.45 and 0.54 for predicting no change"}}, "known_limit": "Against measurements of liquid metals on crystals with a gap, this method's works of separation did worse than predicting no change. They are those of ideal, clean faces, and can be many times the measured ones, above all on diamond, SiC and nitrides. Our DFT code often warns that a k-mesh, which is shifted off Γ, lacks the crystal's symmetry. For 107 bulk crystals with that warning, the HSE06 gaps were within 0.1 eV of VASP's. Its effect on the slabs is untested.", "warnings": ["Nothing tests how far the two crystals would react in time, or whether this interface could be grown. Other faces, endings or oxygen contents can give very different values."], "substrate": {"formula": "Sr2PdO3", "space_group": "Immm", "lattice_lengths_A": [3.518, 3.992, 12.779], "face": "(001)", "cells_in_the_ending": 1, "outer_planes_before_relaxing": "SrO, PdO at 2.0 Å", "on_the_relaxed_bare_face": "each element's outermost atom lies at a depth of 0.0 Å for O, 0.2 Å for Sr and 2.0 Å for Pd", "hse06_gap_eV": 2.03, "r2scan_rvv10_gap_without_spin_orbit_coupling_eV": 0.57, "spin_orbit_coupling_included": true, "bare_ionisation_energy_eV": 3.89, "bare_electron_affinity_eV": 1.86}, "film": {"formula": "Cu3Sn", "space_group": "Pmmn", "lattice_lengths_A": [4.282, 5.459, 4.757], "face": "(001)", "cells_in_the_ending": 1, "outer_planes_before_relaxing": "CuSn, Cu₂ at 0.9 Å, Cu₂ at 2.4 Å", "on_the_relaxed_bare_face": "each element's outermost atom lies at a depth of 0.0 Å for Sn and 0.4 Å for Cu", "note": "The lattice lengths are the unstrained crystal's, and the bare levels the strained film's.", "bare_work_function_eV": 4.65}, "fit": "3 cells of Cu₃Sn(001) on 5 of Sr₂PdO₃(001), with [010] along [110], in 70.2 Å² and 192 atoms; the film is strained by +4.8% and −4.5% in the plane and +0.1% along its normal", "values": {"electron_barrier_eV": 0.63, "hole_barrier_eV": 1.4, "work_of_separation_J_per_m2": 0.7, "shortest_distance_across_A": 2.24, "interface_dipole_eV": 2.16}, "standard_errors": {}, "definitions": {"electron_barrier_eV": "The substrate's conduction edge less the Fermi level.", "hole_barrier_eV": "The Fermi level less the substrate's valence edge.", "work_of_separation_J_per_m2": "The energy to part the interface into two relaxed slabs, with the film still strained.", "shortest_distance_across_A": "The shortest distance between an atom of the substrate and one of the film.", "interface_dipole_eV": "How far joining raises the film's levels against the substrate's, from where a common vacuum level puts them."}, "search": ["the learned potential PET-MAD, with D3's dispersion, relaxed 32 placings, and has a work of separation of 0.85 J/m² for this one", "Sr₂PdO₃ ends, before relaxing and in one cell of its face, in SrO, PdO at 2.0 Å", "Cu₃Sn ends, before relaxing and in one cell of its face, in CuSn, Cu₂ at 0.9 Å, Cu₂ at 2.4 Å"], "other_endings": [], "bonding": "shortest distance across 2.24 Å (Sn–O, the film's atom first); contacts within 1.17 times their covalent radii and 0.7 Å of both atoms' shortest: Sn–O 2.8 per nm² at 2.24–2.25 Å, Cu–Sr 11.4 per nm² at 3.17–3.78 Å, Sn–Sr 2.8 per nm² at 3.35–3.37 Å", "structure": {"cell_A": [[3.518, 3.992, 0.0], [-10.555, 7.985, 0.0], [0.0, 0.0, 51.84]], "symbols": "O Sr Pd O Sr O O Sr Pd O Sr O O Sr Pd O Sr O O Sr Pd O Sr O O Sr Pd O Sr O O Sr Pd O Sr O O Sr Pd O Sr O O Sr Pd O Sr O O Sr Pd O Sr O O Sr Pd O Sr O O Sr Pd O Sr O O Sr Pd O Sr O O Sr Pd O Sr O O Sr Pd O Sr O O Sr Pd O Sr O O Sr Pd O Sr O O Sr Pd O Sr O O Sr Pd O Sr O O Sr Pd O Sr O O Sr Pd O Sr O Sn Cu Cu Cu Cu Cu Cu Sn Sn Cu Cu Cu Cu Cu Cu Sn Sn Cu Cu Cu Cu Cu Cu Sn Sn Cu Cu Cu Cu Cu Cu Sn Sn Cu Cu Cu Cu Cu Cu Sn Sn Cu Cu Cu Cu Cu Cu Sn Sn Cu Cu Cu Cu Cu Cu Sn Sn Cu Cu Cu Cu Cu Cu Sn Sn Cu Cu Cu Cu Cu Cu Sn", "substrate_atoms": 120, "positions_from_the_learned_potential_A": [[-5.28, 9.98, 6.63], [-3.52, 7.98, 6.77], [-5.28, 9.98, 8.67], [-8.8, 7.98, 8.59], [3.52, 3.99, 10.53], [-5.28, 9.98, 10.72], [-7.04, 11.98, 13.0], [-5.28, 9.98, 13.17], [-7.04, 11.98, 15.05], [-7.04, 9.98, 15.05], [-5.28, 9.98, 16.93], [-7.04, 11.98, 17.1], [-5.28, 9.98, 19.39], [-3.52, 7.98, 19.56], [-5.28, 9.98, 21.44], [-8.8, 7.98, 21.44], [-7.04, 11.98, 23.32], [-5.28, 9.98, 23.49], [-7.04, 7.96, 25.75], [-5.27, 9.99, 25.95], [-7.05, 7.98, 27.8], [-6.95, 9.98, 27.84], [-5.27, 10.04, 29.73], [-3.53, 7.9, 30.02], [-1.76, 5.99, 6.63], [-0.0, 3.99, 6.77], [-1.76, 5.99, 8.67], [-1.77, 7.98, 8.59], [-3.52, 7.98, 10.53], [-1.76, 5.99, 10.72], [-3.52, 7.98, 13.0], [-1.76, 5.99, 13.17], [-3.52, 7.98, 15.05], [-3.52, 5.99, 15.05], [-1.76, 5.99, 16.93], [-3.52, 7.98, 17.1], [-1.76, 5.99, 19.39], [-0.0, 3.99, 19.56], [-1.76, 5.99, 21.44], [-1.76, 7.98, 21.44], [-3.52, 7.98, 23.32], [-1.76, 5.99, 23.49], [-3.54, 3.99, 25.73], [-1.75, 5.99, 25.94], [-3.55, 3.98, 27.78], [-3.46, 5.98, 27.86], [-1.73, 5.99, 29.67], [0.02, 4.07, 30.02], [-5.28, 5.99, 6.63], [-3.52, 3.99, 6.77], [-5.28, 5.99, 8.67], [-5.28, 7.98, 8.59], [-7.04, 7.98, 10.53], [-5.28, 5.99, 10.72], [-7.04, 7.98, 13.0], [-5.28, 5.99, 13.17], [-7.04, 7.98, 15.05], [-7.04, 5.99, 15.05], [-5.28, 5.99, 16.93], [-7.04, 7.98, 17.1], [-5.28, 5.99, 19.39], [-3.52, 3.99, 19.56], [-5.28, 5.99, 21.44], [-5.28, 7.98, 21.44], [-7.04, 7.98, 23.32], [-5.28, 5.99, 23.49], [-3.54, 8.0, 25.81], [-5.28, 5.98, 25.95], [-3.56, 7.97, 27.85], [-6.99, 5.97, 27.94], [-5.29, 5.94, 29.73], [-3.53, 3.99, 29.78], [-8.79, 9.98, 6.63], [-7.04, 7.98, 6.77], [-8.79, 9.98, 8.67], [1.75, 3.99, 8.59], [-0.0, 3.99, 10.53], [-8.79, 9.98, 10.72], [-0.0, 3.99, 13.0], [1.76, 2.0, 13.17], [-0.0, 3.99, 15.05], [0.0, 2.0, 15.05], [-8.8, 9.98, 16.93], [-0.0, 3.99, 17.1], [1.76, 2.0, 19.39], [-7.04, 7.98, 19.56], [1.76, 2.0, 21.44], [1.76, 3.99, 21.44], [0.0, 3.99, 23.32], [1.76, 2.0, 23.49], [-0.02, 0.02, 25.75], [-8.77, 9.97, 25.95], [3.49, 4.0, 27.8], [0.09, 2.01, 27.94], [-8.76, 9.93, 29.74], [-7.04, 8.01, 29.81], [-1.76, 2.0, 6.63], [3.52, 3.99, 6.77], [-1.76, 1.99, 8.67], [-1.77, 3.99, 8.59], [-3.52, 3.99, 10.53], [-1.76, 1.99, 10.72], [-3.52, 3.99, 13.0], [-1.76, 2.0, 13.17], [-3.52, 3.99, 15.05], [0.0, 5.99, 15.05], [-1.76, 2.0, 16.93], [-3.52, 3.99, 17.1], [-1.76, 2.0, 19.39], [-0.0, 0.0, 19.56], [-1.76, 2.0, 21.44], [-1.76, 3.99, 21.44], [-3.52, 3.99, 23.32], [-1.76, 2.0, 23.49], [-0.01, 3.99, 25.81], [-1.73, 2.0, 25.95], [-0.0, 4.01, 27.85], [0.15, 5.99, 27.88], [-1.69, 2.03, 29.74], [-7.04, 11.96, 29.81], [-7.03, 6.62, 45.21], [-5.27, 8.62, 44.82], [-2.64, 8.28, 44.25], [-4.38, 6.3, 44.25], [-4.39, 9.66, 42.75], [-6.15, 7.58, 42.76], [-5.27, 5.29, 42.09], [-3.51, 7.29, 41.87], [-7.03, 6.63, 40.4], [-5.27, 8.62, 40.22], [-2.62, 8.28, 39.5], [-4.4, 6.3, 39.5], [-4.4, 9.63, 38.03], [-6.14, 7.61, 38.03], [-5.22, 5.29, 37.31], [-3.48, 7.3, 37.18], [-6.97, 6.62, 35.67], [-5.25, 8.64, 35.51], [-2.6, 8.26, 34.82], [-4.32, 6.38, 34.85], [-4.34, 9.67, 33.33], [-6.06, 7.59, 33.3], [-5.14, 5.33, 32.82], [-3.49, 7.48, 32.21], [0.01, 1.3, 45.21], [1.77, 3.29, 44.82], [-6.16, 10.94, 44.25], [-7.9, 8.96, 44.25], [2.64, 4.33, 42.75], [0.89, 2.26, 42.76], [-8.79, 7.96, 42.09], [-7.03, 9.95, 41.87], [0.01, 1.3, 40.4], [1.77, 3.3, 40.22], [-6.13, 10.94, 39.5], [-7.92, 8.96, 39.5], [2.63, 4.31, 38.03], [0.9, 2.29, 38.03], [-8.79, 7.96, 37.28], [-7.03, 9.96, 37.21], [-0.04, 1.31, 35.67], [1.75, 3.28, 35.51], [-6.13, 10.93, 34.92], [-7.93, 8.97, 34.92], [2.56, 4.33, 33.29], [0.84, 2.27, 33.32], [-8.79, 7.96, 32.82], [-7.03, 9.95, 32.62], [-3.51, 3.96, 45.21], [-1.75, 5.96, 44.82], [0.88, 5.61, 44.25], [-0.86, 3.64, 44.25], [-0.87, 7.0, 42.75], [-2.63, 4.92, 42.76], [-1.75, 2.63, 42.09], [0.01, 4.63, 41.87], [-3.51, 3.96, 40.4], [-1.75, 5.96, 40.22], [0.9, 5.62, 39.5], [-0.88, 3.64, 39.5], [-0.88, 6.97, 38.03], [-2.62, 4.95, 38.03], [-1.79, 2.64, 37.31], [-0.02, 4.63, 37.18], [-3.5, 3.97, 35.55], [-1.75, 5.97, 35.4], [0.82, 5.55, 34.85], [-0.9, 3.66, 34.82], [-0.87, 6.91, 33.13], [-2.62, 5.02, 33.13], [-1.86, 2.62, 32.82], [-0.01, 4.46, 32.21]], "relaxed_positions_A": [[-5.28, 9.98, 6.63], [-3.52, 7.98, 6.77], [-5.28, 9.98, 8.67], [-8.8, 7.98, 8.59], [3.52, 3.99, 10.53], [-5.28, 9.98, 10.72], [-7.04, 11.98, 13.0], [-5.28, 9.98, 13.17], [-7.04, 11.98, 15.05], [-7.04, 9.98, 15.05], [-5.28, 9.98, 16.93], [-7.04, 11.98, 17.1], [-5.28, 9.98, 19.39], [-3.52, 7.98, 19.56], [-5.28, 9.98, 21.44], [-8.8, 7.98, 21.44], [-7.04, 11.98, 23.32], [-5.28, 9.98, 23.49], [-7.04, 7.96, 25.73], [-5.27, 10.0, 25.94], [-7.05, 7.97, 27.8], [-6.97, 9.98, 27.82], [-5.28, 10.03, 29.72], [-3.54, 7.9, 30.01], [-1.76, 5.99, 6.63], [-0.0, 3.99, 6.77], [-1.76, 5.99, 8.67], [-1.77, 7.98, 8.59], [-3.52, 7.98, 10.53], [-1.76, 5.99, 10.72], [-3.52, 7.98, 13.0], [-1.76, 5.99, 13.17], [-3.52, 7.98, 15.05], [-3.52, 5.99, 15.05], [-1.76, 5.99, 16.93], [-3.52, 7.98, 17.1], [-1.76, 5.99, 19.39], [0.0, 3.99, 19.56], [-1.76, 5.99, 21.44], [-1.76, 7.98, 21.44], [-3.52, 7.98, 23.32], [-1.76, 5.99, 23.49], [-3.54, 3.98, 25.73], [-1.74, 5.99, 25.94], [-3.56, 3.99, 27.79], [-3.44, 5.98, 27.84], [-1.73, 5.99, 29.68], [0.01, 4.07, 30.02], [-5.28, 5.99, 6.63], [-3.52, 3.99, 6.77], [-5.28, 5.99, 8.67], [-5.28, 7.98, 8.59], [-7.04, 7.98, 10.53], [-5.28, 5.99, 10.72], [-7.04, 7.98, 13.0], [-5.28, 5.99, 13.17], [-7.04, 7.98, 15.05], [-7.04, 5.99, 15.05], [-5.28, 5.99, 16.93], [-7.04, 7.98, 17.1], [-5.28, 5.99, 19.39], [-3.52, 3.99, 19.56], [-5.28, 5.99, 21.44], [-5.28, 7.98, 21.44], [-7.04, 7.98, 23.32], [-5.28, 5.99, 23.49], [-3.54, 7.99, 25.81], [-5.28, 5.98, 25.95], [-3.57, 7.96, 27.85], [-6.99, 5.97, 27.91], [-5.29, 5.94, 29.71], [-3.54, 3.99, 29.79], [-8.79, 9.98, 6.63], [-7.04, 7.98, 6.77], [-8.79, 9.98, 8.67], [1.75, 3.99, 8.59], [-0.0, 3.99, 10.53], [-8.79, 9.98, 10.72], [0.0, 3.99, 13.0], [1.76, 2.0, 13.17], [0.0, 3.99, 15.05], [0.0, 2.0, 15.05], [-8.8, 9.98, 16.93], [0.0, 3.99, 17.1], [1.76, 2.0, 19.39], [-7.04, 7.98, 19.56], [1.76, 2.0, 21.44], [1.76, 3.99, 21.44], [0.0, 3.99, 23.32], [1.76, 2.0, 23.49], [-0.02, 0.02, 25.73], [-8.77, 9.97, 25.95], [3.49, 4.0, 27.8], [0.1, 2.01, 27.91], [-8.75, 9.93, 29.72], [-7.04, 7.99, 29.8], [-1.76, 2.0, 6.63], [3.52, 3.99, 6.77], [-1.76, 1.99, 8.67], [-1.77, 3.99, 8.59], [-3.52, 3.99, 10.53], [-1.76, 1.99, 10.72], [-3.52, 3.99, 13.0], [-1.76, 2.0, 13.17], [-3.52, 3.99, 15.05], [0.0, 5.99, 15.05], [-1.76, 2.0, 16.93], [-3.52, 3.99, 17.1], [-1.76, 2.0, 19.39], [0.0, 0.0, 19.56], [-1.76, 2.0, 21.44], [-1.76, 3.99, 21.44], [-3.52, 3.99, 23.32], [-1.76, 2.0, 23.49], [-0.02, 3.99, 25.81], [-1.73, 2.0, 25.94], [-0.01, 4.01, 27.85], [0.14, 5.99, 27.87], [-1.69, 2.03, 29.72], [-7.05, 11.97, 29.8], [-7.03, 6.63, 45.25], [-5.27, 8.62, 44.86], [-2.64, 8.28, 44.29], [-4.38, 6.3, 44.29], [-4.39, 9.66, 42.79], [-6.15, 7.59, 42.8], [-5.27, 5.3, 42.13], [-3.51, 7.29, 41.91], [-7.03, 6.63, 40.44], [-5.27, 8.63, 40.27], [-2.61, 8.28, 39.54], [-4.4, 6.31, 39.54], [-4.4, 9.63, 38.07], [-6.13, 7.62, 38.07], [-5.23, 5.29, 37.37], [-3.48, 7.3, 37.21], [-6.98, 6.62, 35.69], [-5.25, 8.64, 35.56], [-2.6, 8.25, 34.81], [-4.33, 6.38, 34.85], [-4.36, 9.66, 33.36], [-6.09, 7.6, 33.34], [-5.17, 5.33, 32.83], [-3.52, 7.48, 32.22], [0.01, 1.3, 45.25], [1.77, 3.3, 44.86], [-6.16, 10.94, 44.29], [-7.89, 8.96, 44.29], [2.65, 4.34, 42.79], [0.89, 2.26, 42.8], [-8.79, 7.96, 42.13], [-7.03, 9.95, 41.91], [0.01, 1.31, 40.44], [1.77, 3.3, 40.27], [-6.13, 10.95, 39.54], [-7.92, 8.97, 39.54], [2.64, 4.31, 38.07], [0.9, 2.3, 38.07], [-8.79, 7.96, 37.33], [-7.03, 9.96, 37.23], [-0.03, 1.32, 35.69], [1.75, 3.29, 35.55], [-6.13, 10.94, 34.91], [-7.92, 8.98, 34.91], [2.59, 4.33, 33.33], [0.86, 2.28, 33.36], [-8.79, 7.97, 32.83], [-7.02, 9.96, 32.6], [-3.51, 3.96, 45.25], [-1.75, 5.96, 44.86], [0.88, 5.62, 44.29], [-0.86, 3.64, 44.29], [-0.87, 7.0, 42.79], [-2.63, 4.93, 42.8], [-1.75, 2.64, 42.13], [0.01, 4.63, 41.91], [-3.51, 3.97, 40.44], [-1.75, 5.96, 40.27], [0.91, 5.62, 39.54], [-0.88, 3.65, 39.54], [-0.88, 6.97, 38.07], [-2.61, 4.96, 38.07], [-1.79, 2.65, 37.37], [-0.02, 4.63, 37.21], [-3.51, 3.97, 35.55], [-1.75, 5.97, 35.47], [0.84, 5.55, 34.86], [-0.89, 3.68, 34.82], [-0.88, 6.9, 33.17], [-2.62, 5.04, 33.17], [-1.85, 2.62, 32.84], [0.01, 4.46, 32.22]], "largest_force_eV_per_A": 0.011}, "run_times": ["structure search with the learned potential PET-MAD and D3 (192 atoms): 348 s on 16 vCPUs (AMD EPYC).", "r²SCAN+rVV10 potentials and edges of a bulk crystal in our DFT code (6 atoms): 5 s on 16 vCPUs (AMD EPYC).", "HSE06 band edges of a bulk crystal in our DFT code (6 atoms): 12 s on 16 vCPUs (AMD EPYC).", "r²SCAN+rVV10 relaxation of a slab in our DFT code, 3 runs (72 to 192 atoms): 194 to 2,482 s each on 16 vCPUs (Intel Xeon).", "r²SCAN+rVV10 single point of a slab in our DFT code (192 atoms): 1,131 s on 60 vCPUs (Intel Xeon).", "r²SCAN+rVV10 single point of a slab in our DFT code, 2 runs (72 to 120 atoms): 121 to 861 s each on 16 vCPUs (Intel Xeon)."]}